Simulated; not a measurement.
{"formula": "Fr2Ca3I8", "space_group": "C2/m", "property": "orbital make-up of the electronic states", "method": {"name": "r²SCAN+rVV10, with Löwdin's projections of the states", "program": "our DFT code", "known_error": "In our tests on 61 crystals, our DFT code and VASP agreed within 0.05 eV on a centre and 1 point on a share nine times in ten, but another choice of orbitals often changes a share by 10 to 60% of itself, and typically moves a centre by 0.1 eV, or by 0.3 for an early metal's d and 0.7 for a metal's p."}, "notes": ["Our DFT code projects the states on free atoms' orbitals, made orthogonal by Löwdin's method, and our own script averages over energy, so counts and shares are approximate.", "A shell's centre is the mean energy of the middle 80% of its filled states, over all its element's atoms, and its marks are the means around their 10% and 90% points. Its count includes its share of the bonds, so a formally empty shell has one too.", "Energies are from the valence-band top, and states are counted down to −17 eV. A shell may have gaps between its marks, so its centre is a mean and needn't be a level. Weight in a distant band can pull a mark far out, and the centre too.", "The shares of the highest filled and the lowest empty state are means over any states that are degenerate with them. Those within 0.3 eV can differ, since a flatter band nearby can outweigh that state.", "The rest of the states lies in shells that aren't named, such as most elements' outer s, or in no orbital, as between the atoms. At the lowest empty state it is so large that the named shells are a poor description. Most metals' empty p shells aren't projected on, so their neighbours' counts and shares take in part of that weight.", "The empty d shell of Ca is projected on for the shares, and not for the counts.", "The d shell of Ca is wide enough to take in part of the neighbours' states, so its weight in the filled states can be too high.", "These states are calculated without spin–orbit coupling, which would split I 5p.", "The remaining notes are on the crystal's structure and ground state.", "Nearly all the compounds of Fr from which the hull is built are copies of like elements' compounds, so a missing competing phase is likelier than usual.", "The gap of a halide in r²SCAN+rVV10 is typically 25 to 35% too narrow, by our tests.", "With spin–orbit coupling a gap in r²SCAN+rVV10 is usually too narrow, so it needn't be nearer the real one than the gap without."], "structure": {"cell": {"a": 18.776, "b": 9.105, "c": 7.964, "beta": 106.69}, "sites": [["Fr", "4i", 0.2575, 0, 0.8297], ["Ca", "2a", 0, 0, 0], ["Ca", "4h", 0, 0.2586, 0.5], ["I", "4i", 0.0967, 0, 0.3966], ["I", "4i", 0.3923, 0, 0.5515], ["I", "8j", 0.0948, 0.241, 0.8922]], "relaxed_in": "r²SCAN+rVV10", "starting_structure": "a guess, made by putting other elements into another crystal's structure, with its cell estimated from like compounds, by learned potentials and a fit to DFT's volumes"}, "values": {"filled_shells": {"I 5p": {"electrons_per_atom": 5.7, "centre_eV": -0.97, "lower_mark_eV": -1.9, "upper_mark_eV": -0.2}}, "shares_within_0.3_eV_of_the_valence_band_top_percent": {"I 5p": 97, "Ca 3d": 2, "the rest": 1}, "shares_within_0.3_eV_of_the_conduction_band_bottom_percent": {"Ca 3d": 65, "I 5p": 3, "the rest": 33}, "shares_of_the_highest_filled_state_percent": {"I 5p": 98, "Ca 3d": 1, "the rest": 1}, "shares_of_the_lowest_empty_state_percent": {"Ca 3d": 5, "the rest": 94}}, "ground_state": {"method": "r²SCAN+rVV10", "program": "our DFT code", "energy_above_hull_meV_per_atom": 51, "magnetic_order": "none"}, "run_times": {"this_property": ["Our DFT code, r²SCAN+rVV10 single point with density of states, 2 runs (13 atoms, 36 k-points, 392-point k-mesh for the density of states): 1.9 min each on 16 vCPUs (Intel Xeon).", "Of these, the runs added for the analysis of the shells (methods run: r²SCAN+rVV10) used 30 vCPU-minutes.", "Of these, the runs added for the analysis of the band edges (methods run: r²SCAN+rVV10) used 30 vCPU-minutes.", "A calculation may also rest on runs that weren't added for it."]}}